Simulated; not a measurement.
{"material": "I4/mmm TiH₂(101) on P-3m1 SnSe₂(0001)", "family": "metals on semiconductors and insulators", "design": {"substrate": "SnSe2", "film": "TiH2", "fit": 1}, "method": "One abrupt interface between two stoichiometric slabs in vacuum, at 0 K, with the film strained to the substrate. Indices are on the axes of each space group's standard setting. Each crystal was relaxed beforehand in r²SCAN+rVV10 in VASP. The learned potential PET-MAD ranked its faces and endings, and with D3 chose the arrangement, and but for magnetic metals and some other magnets set the film's thinning and inner displacements and each slab's far face, which DFT holds as they are. r²SCAN+rVV10 in our DFT code (PAW, 480 eV, dipole correction) relaxed up to 6 Å on each side of the interface, and the same atoms of each slab alone, for up to three pairs of endings. The values are those of the pair with the highest work of separation less the cost of its two cuts, which is the potential's less what the bare slabs gain in DFT. Band edges are those of the unstrained bulk crystals in HSE06, plus any spin–orbit shift from r²SCAN in VASP, lined up by the atoms' potentials in each slab's middle, and followed to the interface along any field there.", "check_against_measurements": {"summary": "The barriers were compared with published measurements on 249 pairs, whatever face was measured and with a pair's two barriers related by its measured gap, and were 0.45 eV off for electrons and 0.53 for holes (root mean square), with the largest misses on wide gaps. Their differences between two substrates under one metal beat predicting none, though for electrons only narrowly without the gaps of over 5 eV, but those between two metals on one substrate didn't: they were 0.44 eV off against 0.38, though 70% of those measured at 0.2 eV or more had the right sign. The works were compared with those of 62 pairs, mostly from liquid drops on ceramics or glass and then raised by 28% (the median by which the solid metals' calculated surface energies exceed their liquids' measured surface tensions), and were 0.76 J/m² too high on average, most of all on nitrides, SiC and diamond, and their differences were worse than predicting none (1.04 against 0.54 J/m²). The dipole is unchecked. Where two metals' barriers were calculated to differ by 0.65 eV or more, the measured difference was typically a third of that, so a ranking of metals is the calculation's, and may not hold in real contacts. The 25 electron barriers that were calculated at 0.6 eV or less, with 1.5 eV or more for holes, were 0.5 eV too low on average. About a fifth of the library was added after this comparison: most of its magnets, ordered alloys and semimetals, every crystal of over 24 atoms, and those with Pr, Nd or a noble gas. Eleven electron barriers with those metals, seven of them Cr's, were then 0.77 eV off, or 0.43 without Cr on BN, which was 2.2 eV too low. Three more were stopped unfinished.", "properties": {"electron barrier": {"bar": "missed, with an error in a change of substrate of 0.63 eV, against a bar of 0.40 and 1.31 for predicting no change", "least_change_taken_as_resolved": "0.65 eV"}, "hole barrier": {"bar": "missed, with an error in a change of substrate of 0.80 eV, against a bar of 0.40 and 1.71 for predicting no change", "least_change_taken_as_resolved": "0.8 eV"}}, "failed": {"a barrier's change between two metals on one substrate": "an error of 0.44 eV, against a bar of 0.40 and 0.38 for predicting no change", "work of separation": "an error in a change of 1.04 J/m², against a bar of 0.45 and 0.54 for predicting no change"}}, "known_limit": "Against measurements of liquid metals on crystals with a gap, this method's works of separation did worse than predicting no change. They are those of ideal, clean faces, and can be many times the measured ones, above all on diamond, SiC and nitrides.", "warnings": ["Nothing tests how far the two crystals would react in time, or whether this interface could be grown. Other faces, endings or oxygen contents can give very different values."], "caution": "Some of these results are doubtful; see the notes after them.", "substrate": {"formula": "SnSe2", "space_group": "P-3m1", "lattice_lengths_A": [3.835, 3.835, 6.22], "face": "(0001)", "cells_in_the_ending": 1, "outer_planes_before_relaxing": "Se, Sn at 1.6 Å", "on_the_relaxed_bare_face": "each element's outermost atom lies at a depth of 0.0 Å for Se and 1.6 Å for Sn", "hse06_gap_eV": 1.27, "r2scan_rvv10_gap_without_spin_orbit_coupling_eV": 0.89, "spin_orbit_coupling_included": true, "bare_ionisation_energy_eV": 6.45, "bare_electron_affinity_eV": 5.18}, "film": {"formula": "TiH2", "space_group": "I4/mmm", "lattice_lengths_A": [3.194, 3.194, 4.168], "face": "(101)", "cells_in_the_ending": 1, "outer_planes_before_relaxing": "H, Ti at 0.6 Å, H at 1.3 Å, H at 2.5 Å", "on_the_relaxed_bare_face": "each element's outermost atom lies at a depth of 0.0 Å for H and 0.8 Å for Ti", "note": "The lattice lengths are the unstrained crystal's, and the bare levels the strained film's.", "bare_work_function_eV": 4.11}, "fit": "12 cells of TiH₂(101) on 8 of SnSe₂(0001), with [010] along [1-100], in 101.9 Å² and 240 atoms; the film is strained by +4.0% and −2.6% in the plane and −0.6% along its normal", "values": {"electron_barrier_eV": 0.21, "hole_barrier_eV": 1.05, "work_of_separation_J_per_m2": 1.3, "shortest_distance_across_A": 2.31, "interface_dipole_eV": -1.29}, "standard_errors": {"electron_barrier_eV": 0.2, "hole_barrier_eV": 0.2, "interface_dipole_eV": 0.2}, "definitions": {"electron_barrier_eV": "The substrate's conduction edge less the Fermi level.", "hole_barrier_eV": "The Fermi level less the substrate's valence edge.", "work_of_separation_J_per_m2": "The energy to part the interface into two relaxed slabs, with the film still strained.", "shortest_distance_across_A": "The shortest distance between an atom of the substrate and one of the film.", "interface_dipole_eV": "How far joining raises the film's levels against the substrate's, from where a common vacuum level puts them.", "standard_errors": "Rough allowances for tied endings, a field in a slab, charge in r²SCAN's bands or a semimetal's gap on the k-mesh. They aren't statistical, and leave out the method's own error."}, "search": ["the learned potential PET-MAD, with D3's dispersion, relaxed 32 placings, and has a work of separation of 1.42 J/m² for this one", "SnSe₂ ends, before relaxing and in one cell of its face, in Se, Sn at 1.6 Å", "TiH₂ ends, before relaxing and in one cell of its face, in H, Ti at 0.6 Å, H at 1.3 Å, H at 2.5 Å"], "other_endings": [], "bonding": "shortest distance across 2.31 Å (H–Se, the film's atom first); contacts within 1.17 times their covalent radii and 0.7 Å of both atoms' shortest: Ti–Se 19.6 per nm² at 2.45–2.78 Å", "structure": {"cell_A": [[0.0, 6.642, 0.0], [-15.338, 0.0, 0.0], [0.0, 0.0, 46.08]], "symbols": "Se Sn Se Se Sn Se Se Sn Se Se Sn Se Se Sn Se Se Sn Se Se Sn Se Se Sn Se Se Sn Se Se Sn Se Se Sn Se Se Sn Se Se Sn Se Se Sn Se Se Sn Se Se Sn Se Se Sn Se Se Sn Se Se Sn Se Se Sn Se Se Sn Se Se Sn Se Se Sn Se Se Sn Se Se Sn Se Se Sn Se Se Sn Se Se Sn Se Se Sn Se Se Sn Se Se Sn Se Se Sn Se H Ti H H Ti H H Ti H H Ti H H Ti H H Ti H H Ti H H Ti H H Ti H H Ti H H Ti H H Ti H H Ti H H Ti H H Ti H H Ti H H Ti H H Ti H H Ti H H Ti H H Ti H H Ti H H Ti H H Ti H H Ti H H Ti H H Ti H H Ti H H Ti H H Ti H H Ti H H Ti H H Ti H H Ti H H Ti H H Ti H H Ti H H Ti H H Ti H H Ti H H Ti H H Ti H H Ti H H Ti H H Ti H H Ti H H Ti H H Ti H", "substrate_atoms": 96, "positions_from_the_learned_potential_A": [[-9.58, 1.11, 6.79], [-11.5, 0.0, 8.36], [-11.5, 2.22, 9.94], [-9.59, 1.11, 12.97], [-11.5, 0.0, 14.54], [-11.5, 2.21, 16.12], [-9.59, 1.11, 19.19], [-11.5, 0.0, 20.76], [-11.5, 2.21, 22.34], [-9.57, 1.13, 25.34], [-11.58, 0.02, 26.77], [-11.95, 2.23, 28.94], [-11.5, 4.43, 6.79], [-13.41, 3.32, 8.36], [-13.42, 5.54, 9.94], [-11.5, 4.43, 12.97], [-13.42, 3.32, 14.54], [-13.42, 5.53, 16.12], [-11.5, 4.43, 19.19], [-13.42, 3.32, 20.76], [-13.42, 5.53, 22.34], [-11.49, 4.4, 25.35], [-13.47, 3.37, 26.76], [-13.6, 5.57, 28.52], [-5.74, 1.11, 6.79], [-7.66, 0.0, 8.36], [-7.66, 2.22, 9.94], [-5.75, 1.11, 12.97], [-7.67, 0.0, 14.54], [-7.67, 2.21, 16.12], [-5.75, 1.11, 19.19], [-7.67, 0.0, 20.76], [-7.67, 2.21, 22.34], [-5.81, 1.06, 25.34], [-7.72, 6.59, 26.93], [-7.09, 2.24, 29.04], [-7.66, 4.43, 6.79], [-9.58, 3.32, 8.36], [-9.58, 5.54, 9.94], [-7.67, 4.43, 12.97], [-9.59, 3.32, 14.54], [-9.59, 5.53, 16.12], [-7.67, 4.43, 19.19], [-9.59, 3.32, 20.76], [-9.59, 5.53, 22.34], [-7.72, 4.43, 25.26], [-9.55, 3.31, 26.94], [-10.16, 5.62, 29.26], [-1.91, 1.11, 6.79], [-3.83, 0.0, 8.36], [-3.83, 2.22, 9.94], [-1.92, 1.11, 12.97], [-3.83, 0.0, 14.54], [-3.83, 2.21, 16.12], [-1.92, 1.11, 19.19], [-3.83, 0.0, 20.76], [-3.83, 2.21, 22.34], [-1.96, 1.15, 25.19], [-3.81, 0.02, 26.8], [-3.75, 2.26, 28.52], [-3.83, 4.43, 6.79], [-5.74, 3.32, 8.36], [-5.75, 5.54, 9.94], [-3.83, 4.43, 12.97], [-5.75, 3.32, 14.54], [-5.75, 5.53, 16.12], [-3.83, 4.43, 19.19], [-5.75, 3.32, 20.76], [-5.75, 5.53, 22.34], [-3.82, 4.43, 25.17], [-5.72, 3.34, 26.68], [-5.41, 5.53, 29.12], [-13.41, 1.11, 6.79], [-15.33, 0.0, 8.36], [-15.33, 2.22, 9.94], [-13.42, 1.11, 12.97], [0.0, 0.0, 14.54], [0.0, 2.21, 16.12], [-13.42, 1.11, 19.19], [0.0, 0.0, 20.76], [0.0, 2.21, 22.34], [-13.44, 1.12, 25.19], [-0.01, 0.02, 26.69], [-0.13, 2.23, 29.02], [-15.33, 4.43, 6.79], [-1.91, 3.32, 8.36], [-1.91, 5.54, 9.94], [0.0, 4.43, 12.97], [-1.92, 3.32, 14.54], [-1.92, 5.53, 16.12], [0.0, 4.43, 19.19], [-1.92, 3.32, 20.76], [-1.92, 5.53, 22.34], [-0.01, 4.47, 25.18], [-1.96, 3.35, 26.73], [-1.83, 5.55, 28.88], [-6.43, 2.25, 39.29], [-8.17, 2.25, 38.5], [-4.85, 2.25, 37.92], [-8.24, 2.25, 36.66], [-4.92, 2.25, 36.02], [-6.71, 2.25, 35.41], [-5.0, 2.24, 34.13], [-6.8, 2.24, 33.56], [-8.57, 2.25, 32.98], [-6.8, 2.26, 31.72], [-6.1, 3.92, 30.98], [-5.26, 2.28, 30.64], [-1.32, 2.25, 39.29], [-3.06, 2.25, 38.5], [-15.08, 2.25, 37.92], [-3.13, 2.25, 36.66], [-15.15, 2.25, 36.02], [-1.59, 2.25, 35.41], [-15.23, 2.25, 34.12], [-1.67, 2.24, 33.47], [-3.45, 2.25, 32.89], [-1.78, 2.24, 31.55], [-0.92, 3.91, 30.86], [-0.13, 2.25, 31.72], [-3.87, 0.59, 39.29], [-5.62, 0.59, 38.5], [-2.3, 0.59, 37.92], [-5.69, 0.59, 36.66], [-2.36, 0.59, 36.02], [-4.15, 0.59, 35.41], [-2.44, 0.59, 34.12], [-4.22, 0.6, 33.51], [-6.01, 0.63, 32.86], [-4.3, 0.63, 31.59], [-3.51, 2.25, 30.96], [-2.74, 0.64, 30.47], [-6.43, 5.57, 39.29], [-8.17, 5.57, 38.5], [-4.85, 5.57, 37.92], [-8.24, 5.57, 36.66], [-4.92, 5.57, 36.02], [-6.71, 5.57, 35.41], [-4.95, 5.57, 34.14], [-6.72, 5.57, 33.52], [-8.52, 5.55, 33.1], [-6.89, 5.6, 31.64], [-6.07, 0.61, 30.89], [-5.24, 5.58, 31.9], [-11.54, 2.25, 39.29], [-13.29, 2.25, 38.5], [-9.96, 2.25, 37.92], [-13.36, 2.25, 36.66], [-10.03, 2.25, 36.02], [-11.82, 2.25, 35.41], [-10.17, 2.24, 34.13], [-11.95, 2.27, 33.52], [-13.7, 2.25, 32.84], [-11.95, 2.27, 31.64], [-11.16, 3.86, 30.85], [-10.19, 2.27, 30.45], [-14.1, 0.59, 39.29], [-0.5, 0.59, 38.5], [-12.52, 0.59, 37.92], [-0.58, 0.59, 36.66], [-12.59, 0.59, 36.02], [-14.38, 0.59, 35.41], [-12.69, 0.59, 34.13], [-14.47, 0.58, 33.51], [-0.91, 0.56, 32.81], [-14.51, 0.53, 31.59], [-13.71, 2.23, 30.9], [-12.9, 0.53, 30.55], [-1.32, 5.57, 39.29], [-3.06, 5.57, 38.5], [-15.08, 5.57, 37.92], [-3.13, 5.57, 36.66], [-15.15, 5.57, 36.02], [-1.59, 5.57, 35.41], [-15.25, 5.57, 34.13], [-1.69, 5.57, 33.5], [-3.44, 5.57, 32.85], [-1.75, 5.56, 31.6], [-0.94, 0.59, 30.87], [-0.09, 5.57, 30.54], [-3.87, 3.91, 39.29], [-5.62, 3.91, 38.5], [-2.3, 3.91, 37.92], [-5.69, 3.91, 36.66], [-2.36, 3.91, 36.02], [-4.15, 3.91, 35.41], [-2.43, 3.9, 34.12], [-4.22, 3.89, 33.52], [-6.01, 3.87, 32.9], [-4.29, 3.87, 31.61], [-3.52, 5.56, 30.9], [-2.73, 3.85, 30.49], [-8.99, 0.59, 39.29], [-10.73, 0.59, 38.5], [-7.41, 0.59, 37.92], [-10.8, 0.59, 36.66], [-7.48, 0.59, 36.02], [-9.26, 0.59, 35.41], [-7.57, 0.57, 34.13], [-9.39, 0.58, 33.55], [-11.18, 0.69, 32.9], [-9.36, 0.76, 31.69], [-8.53, 2.32, 31.09], [-7.88, 0.5, 30.54], [-11.54, 5.57, 39.29], [-13.29, 5.57, 38.5], [-9.96, 5.57, 37.92], [-13.36, 5.57, 36.66], [-10.03, 5.57, 36.02], [-11.82, 5.57, 35.41], [-10.14, 5.55, 34.18], [-11.9, 5.58, 33.48], [-13.68, 5.57, 32.9], [-11.93, 5.55, 31.55], [-11.12, 0.65, 30.98], [-10.25, 5.91, 32.23], [-14.1, 3.91, 39.29], [-0.5, 3.91, 38.5], [-12.52, 3.91, 37.92], [-0.58, 3.91, 36.66], [-12.59, 3.91, 36.02], [-14.38, 3.91, 35.41], [-12.69, 3.94, 34.13], [-14.47, 3.93, 33.51], [-0.91, 3.93, 32.81], [-14.51, 3.95, 31.59], [-13.69, 5.56, 30.97], [-12.95, 3.94, 30.51], [-8.99, 3.91, 39.29], [-10.73, 3.91, 38.5], [-7.41, 3.91, 37.92], [-10.8, 3.91, 36.66], [-7.48, 3.91, 36.02], [-9.26, 3.91, 35.41], [-7.56, 3.92, 34.14], [-9.38, 3.88, 33.57], [-11.15, 3.89, 32.83], [-9.44, 3.89, 31.68], [-8.65, 5.62, 31.25], [-7.89, 4.09, 30.53]], "relaxed_positions_A": [[-9.58, 1.11, 6.79], [-11.5, 0.0, 8.36], [-11.5, 2.22, 9.94], [-9.59, 1.11, 12.97], [-11.5, 0.0, 14.54], [-11.5, 2.21, 16.12], [-9.59, 1.11, 19.19], [-11.5, 0.0, 20.76], [-11.5, 2.21, 22.34], [-9.56, 1.13, 25.16], [-11.39, 0.03, 26.9], [-11.89, 2.2, 29.27], [-11.5, 4.43, 6.79], [-13.41, 3.32, 8.36], [-13.42, 5.54, 9.94], [-11.5, 4.43, 12.97], [-13.42, 3.32, 14.54], [-13.42, 5.53, 16.12], [-11.5, 4.43, 19.19], [-13.42, 3.32, 20.76], [-13.42, 5.53, 22.34], [-11.55, 4.39, 25.44], [-13.41, 3.35, 27.04], [-13.48, 5.54, 28.85], [-5.74, 1.11, 6.79], [-7.66, 0.0, 8.36], [-7.66, 2.22, 9.94], [-5.75, 1.11, 12.97], [-7.67, 0.0, 14.54], [-7.67, 2.21, 16.12], [-5.75, 1.11, 19.19], [-7.67, 0.0, 20.76], [-7.67, 2.21, 22.34], [-5.74, 1.11, 25.38], [-7.75, 6.58, 26.76], [-7.07, 2.24, 29.43], [-7.66, 4.43, 6.79], [-9.58, 3.32, 8.36], [-9.58, 5.54, 9.94], [-7.67, 4.43, 12.97], [-9.59, 3.32, 14.54], [-9.59, 5.53, 16.12], [-7.67, 4.43, 19.19], [-9.59, 3.32, 20.76], [-9.59, 5.53, 22.34], [-7.73, 4.46, 25.07], [-9.47, 3.28, 26.78], [-10.05, 5.58, 29.68], [-1.91, 1.11, 6.79], [-3.83, 0.0, 8.36], [-3.83, 2.22, 9.94], [-1.92, 1.11, 12.97], [-3.83, 0.0, 14.54], [-3.83, 2.21, 16.12], [-1.92, 1.11, 19.19], [-3.83, 0.0, 20.76], [-3.83, 2.21, 22.34], [-1.93, 1.12, 25.52], [-3.89, -0.0, 27.0], [-3.79, 2.25, 28.87], [-3.83, 4.43, 6.79], [-5.74, 3.32, 8.36], [-5.75, 5.54, 9.94], [-3.83, 4.43, 12.97], [-5.75, 3.32, 14.54], [-5.75, 5.53, 16.12], [-3.83, 4.43, 19.19], [-5.75, 3.32, 20.76], [-5.75, 5.53, 22.34], [-3.78, 4.41, 25.35], [-5.86, 3.42, 26.76], [-5.39, 5.54, 29.6], [-13.41, 1.11, 6.79], [-15.33, 0.0, 8.36], [-15.33, 2.22, 9.94], [-13.42, 1.11, 12.97], [0.0, 0.0, 14.54], [0.0, 2.21, 16.12], [-13.42, 1.11, 19.19], [0.0, 0.0, 20.76], [0.0, 2.21, 22.34], [-13.43, 1.1, 25.48], [0.04, 0.04, 27.07], [-0.14, 2.19, 29.37], [-15.33, 4.43, 6.79], [-1.91, 3.32, 8.36], [-1.91, 5.54, 9.94], [0.0, 4.43, 12.97], [-1.92, 3.32, 14.54], [-1.92, 5.53, 16.12], [0.0, 4.43, 19.19], [-1.92, 3.32, 20.76], [-1.92, 5.53, 22.34], [-0.03, 4.46, 25.57], [-2.03, 3.32, 27.03], [-1.8, 5.51, 29.24], [-6.37, 2.23, 39.68], [-8.11, 2.23, 38.9], [-4.79, 2.23, 38.32], [-8.18, 2.23, 37.06], [-4.86, 2.23, 36.41], [-6.65, 2.23, 35.81], [-4.96, 2.23, 34.51], [-6.76, 2.21, 33.95], [-8.53, 2.22, 33.35], [-6.78, 2.22, 32.1], [-6.07, 3.82, 31.29], [-5.19, 2.23, 31.03], [-1.26, 2.23, 39.68], [-3.0, 2.23, 38.9], [-15.02, 2.23, 38.32], [-3.07, 2.23, 37.06], [-15.09, 2.23, 36.41], [-1.53, 2.23, 35.81], [-15.21, 2.23, 34.5], [-1.68, 2.23, 33.88], [-3.43, 2.23, 33.25], [-1.71, 2.24, 31.93], [-0.87, 3.92, 31.2], [-0.05, 2.21, 31.91], [-3.81, 0.57, 39.68], [-5.56, 0.57, 38.9], [-2.23, 0.57, 38.32], [-5.63, 0.57, 37.06], [-2.3, 0.57, 36.41], [-4.09, 0.57, 35.81], [-2.4, 0.56, 34.51], [-4.18, 0.58, 33.88], [-5.96, 0.62, 33.25], [-4.25, 0.55, 31.94], [-3.43, 2.21, 31.3], [-2.67, 0.61, 30.81], [-6.37, 5.55, 39.68], [-8.11, 5.55, 38.9], [-4.79, 5.55, 38.32], [-8.18, 5.55, 37.06], [-4.86, 5.55, 36.41], [-6.65, 5.55, 35.81], [-4.91, 5.55, 34.59], [-6.65, 5.54, 33.9], [-8.43, 5.54, 33.47], [-6.79, 5.56, 32.03], [-6.06, 0.63, 31.27], [-5.09, 5.43, 32.7], [-11.48, 2.23, 39.68], [-13.23, 2.23, 38.9], [-9.9, 2.23, 38.32], [-13.3, 2.23, 37.06], [-9.97, 2.23, 36.41], [-11.76, 2.23, 35.81], [-10.12, 2.22, 34.52], [-11.9, 2.24, 33.87], [-13.65, 2.24, 33.19], [-11.93, 2.23, 31.98], [-11.14, 3.82, 31.18], [-10.16, 2.22, 30.8], [-14.04, 0.57, 39.68], [-0.44, 0.57, 38.9], [-12.46, 0.57, 38.32], [-0.52, 0.57, 37.06], [-12.53, 0.57, 36.41], [-14.31, 0.57, 35.81], [-12.64, 0.56, 34.51], [-14.42, 0.56, 33.9], [-0.85, 0.56, 33.2], [-14.45, 0.52, 31.95], [-13.67, 2.21, 31.22], [-12.89, 0.52, 30.86], [-1.26, 5.55, 39.68], [-3.0, 5.55, 38.9], [-15.02, 5.55, 38.32], [-3.07, 5.55, 37.06], [-15.09, 5.55, 36.41], [-1.53, 5.55, 35.81], [-15.19, 5.55, 34.52], [-1.62, 5.54, 33.86], [-3.33, 5.55, 33.21], [-1.66, 5.54, 31.97], [-0.88, 0.56, 31.24], [-0.03, 5.57, 30.85], [-3.81, 3.89, 39.68], [-5.56, 3.89, 38.9], [-2.23, 3.89, 38.32], [-5.63, 3.89, 37.06], [-2.3, 3.89, 36.41], [-4.09, 3.89, 35.81], [-2.41, 3.9, 34.5], [-4.2, 3.91, 33.87], [-5.98, 3.79, 33.26], [-4.24, 3.84, 31.93], [-3.42, 5.54, 31.27], [-2.67, 3.81, 30.82], [-8.93, 0.57, 39.68], [-10.67, 0.57, 38.9], [-7.35, 0.57, 38.32], [-10.74, 0.57, 37.06], [-7.42, 0.57, 36.41], [-9.2, 0.57, 35.81], [-7.53, 0.54, 34.53], [-9.36, 0.55, 33.94], [-11.12, 0.64, 33.23], [-9.35, 0.67, 32.06], [-8.5, 2.24, 31.46], [-7.84, 0.44, 30.92], [-11.48, 5.55, 39.68], [-13.23, 5.55, 38.9], [-9.9, 5.55, 38.32], [-13.3, 5.55, 37.06], [-9.97, 5.55, 36.41], [-11.76, 5.55, 35.81], [-10.1, 5.54, 34.6], [-11.86, 5.55, 33.86], [-13.62, 5.54, 33.27], [-11.87, 5.54, 31.91], [-11.13, 0.63, 31.28], [-10.13, 5.64, 32.73], [-14.04, 3.89, 39.68], [-0.44, 3.89, 38.9], [-12.46, 3.89, 38.32], [-0.52, 3.89, 37.06], [-12.53, 3.89, 36.41], [-14.31, 3.89, 35.81], [-12.65, 3.9, 34.51], [-14.45, 3.9, 33.9], [-0.86, 3.89, 33.18], [-14.45, 3.91, 31.94], [-13.65, 5.55, 31.32], [-12.92, 3.9, 30.88], [-8.93, 3.89, 39.68], [-10.67, 3.89, 38.9], [-7.35, 3.89, 38.32], [-10.74, 3.89, 37.06], [-7.42, 3.89, 36.41], [-9.2, 3.89, 35.81], [-7.53, 3.89, 34.54], [-9.36, 3.89, 33.95], [-11.12, 3.84, 33.2], [-9.39, 3.84, 32.04], [-8.57, 5.56, 31.65], [-7.85, 4.04, 30.92]], "largest_force_eV_per_A": 0.059}, "notes_on_the_results": {"warnings": ["The Fermi level has reached r²SCAN's own conduction band, whose carriers hold it back, so the barriers are less sure. The edges are read just behind the relaxed atoms.", "The joined cell has rearranged, moving an atom of Se in SnSe₂ by 1.2 Å and an atom of H in TiH₂ by 2.0 Å, and another search could end elsewhere.", "The crystals have begun to react or mix, and the values include that. These atoms have lost at least half of their shortest bonds to their own crystal, and are bonded to the other: 3 Se of SnSe₂ (from Sn to Ti)."]}, "run_times": ["structure search with the learned potential PET-MAD and D3 (240 atoms): 628 s on 16 vCPUs (AMD EPYC).", "r²SCAN+rVV10 potentials and edges of a bulk crystal in our DFT code (3 atoms): 5 s on 16 vCPUs (Intel Xeon).", "HSE06 band edges of a bulk crystal in our DFT code (3 atoms): 6 s on 16 vCPUs (AMD EPYC).", "r²SCAN+rVV10 relaxation of a slab in our DFT code, 4 runs (96 to 240 atoms): 155 to 3,735 s each on 16 vCPUs (AMD EPYC).", "r²SCAN+rVV10 single point of a slab in our DFT code, 3 runs (96 to 240 atoms): 71 to 475 s each on 16 vCPUs (AMD EPYC)."]}